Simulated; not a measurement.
{"formula": "CuRhSnSe4", "space_group": "Imma", "property": "lattice thermal conductivity", "of": {"temperature_K": 300}, "method": {"name": "the phonons' Boltzmann equation with three-phonon, four-phonon and isotope scattering, and wave-like tunnelling between branches, on forces from r²SCAN", "program": "The DFT code, phono3py 4.13 and FourPhonon 1.3, with our own scripts for the force constants", "known_error": "In our test of r²SCAN near 300 K on 44 crystals that are bonded in three dimensions, it lay typically 13% above single crystals' measured values and 50% above polycrystals', and one in ten was off by a factor of 2."}, "notes": ["The crystal is taken as perfectly ordered, and any mixing of its elements on one kind of site, as in a solid solution, would usually lower the conductivity, and greatly if their masses differ widely.", "The conductivity is a mean over directions, for the perfect lattice as it is at 0 K, whether or not that survives to this temperature.", "The force constants were fitted to the forces in 100 randomly displaced supercells, with Born charges found by perturbation theory with r²SCAN.", "The strongest bonds set the cubic forces' share, which says little of a loosely held atom.", "The carriers' medians are weighted by the heat that each mode carries, and that of the free path needn't be the product of the other two. These medians follow whichever modes still carry the heat, so more scattering can raise them.", "Branches are counted from the lowest at each wavevector.", "The phonons' mesh has 490 wavevectors, and a listed mode's share of the heat is that of all its equivalent wavevectors together. The modes nearest Γ also stand for the longer waves that the mesh misses, so their shares, and those of the lowest frequencies, depend on the mesh.", "Tunnelling between branches is in the conductivity, and is left out of the shares of the heat and of the medians.", "An element's sites are numbered in the order in which the structure lists them.", "Wavevectors q are in the reciprocal axes of the conventional cell.", "The values leave out spin–orbit coupling.", "The remaining notes are on the crystal's structure and ground state.", "r²SCAN puts Cu's and Ag's filled d levels too high, so such a compound's gap is typically 0.6 to 1.1 eV too narrow, and can close."], "values": {"conductivity_W_per_m_K": 4.8, "conductivity_by_axis_W_per_m_K": {"a": 4.5, "b": 5.2, "c": 4.7}, "isotopically_pure_conductivity_W_per_m_K": 4.8, "conductivity_in_100_nm_grains_W_per_m_K": 2.4, "conductivity_by_axis_within_one_100_nm_grain_W_per_m_K": {"a": 2.4, "b": 2.7, "c": 2.2}, "frequency_below_which_heat_is_carried_in_100_nm_grains_cm-1": {"50%": 46, "90%": 125}, "percent_of_heat_by_the_lowest_three_branches_in_100_nm_grains": 75, "lattice_thermal_diffusivity_mm2_per_s": 2.6, "isochoric_heat_capacity_MJ_per_m3_K": 1.81, "heat_carriers": {"median_free_path_nm": 92, "median_speed_km_per_s": 2.2, "median_lifetime_ps": 36, "percent_of_heat_capacity_that_carries_half_the_heat": 0.53}, "frequency_below_which_heat_is_carried_cm-1": {"50%": 33, "90%": 76}, "percent_of_heat_by_frequency_cm-1": {"0 to 20": 18, "20 to 40": 44, "40 to 60": 23, "60 to 80": 5, "80 to 100": 2, "100 to 120": 2, "120 to 140": 2, "over 140": 4}, "percent_of_heat_by_branch": {"1": 34, "2": 38, "3": 15, "4": 2, "5": 2, "6": 0, "7 to 42": 8}, "modes_that_carry_the_most_heat": [{"branch": 1, "at": "q = (0, 0, 1/5)", "equivalent_wavevectors": 2, "frequency_cm-1": 16, "speed_km_per_s": 2.4, "lifetime_ps": 250, "percent_of_heat": 3.3}, {"branch": 2, "at": "q = (1/7, 0, 0)", "equivalent_wavevectors": 2, "frequency_cm-1": 16, "speed_km_per_s": 2.5, "lifetime_ps": 230, "percent_of_heat": 3.2}, {"branch": 2, "at": "q = (1/7, 1/7, 1/5)", "equivalent_wavevectors": 8, "frequency_cm-1": 28, "speed_km_per_s": 2.5, "lifetime_ps": 69, "percent_of_heat": 2.9}, {"branch": 3, "at": "q = (0, 1/7, 0)", "equivalent_wavevectors": 2, "frequency_cm-1": 29, "speed_km_per_s": 4.4, "lifetime_ps": 64, "percent_of_heat": 2.8}, {"branch": 2, "at": "q = (0, 1/7, 0)", "equivalent_wavevectors": 2, "frequency_cm-1": 17, "speed_km_per_s": 2.6, "lifetime_ps": 170, "percent_of_heat": 2.6}, {"branch": 2, "at": "q = (1/7, 1/7, 0)", "equivalent_wavevectors": 4, "frequency_cm-1": 23, "speed_km_per_s": 2.5, "lifetime_ps": 110, "percent_of_heat": 2.6}, {"branch": 1, "at": "q = (1/7, 1/7, 0)", "equivalent_wavevectors": 4, "frequency_cm-1": 23, "speed_km_per_s": 2.4, "lifetime_ps": 110, "percent_of_heat": 2.6}, {"branch": 1, "at": "q = (1/7, 0, 0)", "equivalent_wavevectors": 2, "frequency_cm-1": 13, "speed_km_per_s": 2.1, "lifetime_ps": 260, "percent_of_heat": 2.5}], "heat_capacity_weighted_anharmonic_linewidth_percent_of_frequency": 2.1, "cubic_forces_at_classical_thermal_displacements_percent_of_harmonic": 17, "four_phonon_percent_of_heat_carrying_phonons_scattering": 6, "tunnelling_percent_of_conductivity": 4}, "structure": {"cell": {"a": 7.577, "b": 7.557, "c": 10.631}, "sites": [["Cu", "4e", 0, 0.25, 0.6197], ["Rh", "4a", 0, 0, 0], ["Sn", "4c", 0.25, 0.25, 0.25], ["Se", "8h", 0, 0.0025, 0.7641], ["Se", "8i", 0.2228, 0.25, 0.9994]], "relaxed_in": "r²SCAN", "starting_structure": "a guess, made by putting other elements into another crystal's structure, and relaxing or resizing it with learned potentials"}, "ground_state": {"method": "r²SCAN", "program": "dft", "energy_above_hull_meV_per_atom": 0, "magnetic_order": "none"}, "notes_on_the_results": {"notes": ["The conductivity would be 6% higher without four-phonon scattering, and unchanged in the relaxation-time approximation.", "Our own correction for the longest sound waves, which phono3py's mesh samples poorly, gives 17% of the conductivity.", "The grains' walls are taken to scatter every phonon. The conductivity in grains includes 0.19 W/(m K) of tunnelling, which was calculated again with the walls' scattering added to the modes' widths. The values by axis within one grain include tunnelling.", "Tunnelling isn't calculated again for the mean values without four-phonon scattering and with one isotope of each element, but is held at 0.19 W/(m K).", "By the fitted force constants, the lowest optical mode at Γ is 62 cm⁻¹, with 62% of its kinetic energy on Sn and 33% on Se (30% on Se1); and the lowest mode of the waves that double the cell, at q = (0, 1/2, 1/2), is 42 cm⁻¹, moving the atoms mostly along a, with 45% of its kinetic energy on Sn and 45% on Se (35% on Se1). A mode can be low because its atoms are heavy, so these shares needn't show which atom is held most loosely.", "A separate calculation of its harmonic spectrum, by frozen waves, found no imaginary mode at its own wavevectors."]}, "run_times": {"this_property": ["Drawing of randomly displaced supercells: 2 s on 4 vCPUs (AMD EPYC).", "r²SCAN single point, 104 runs: from 18 s (42 atoms, 24 k-points) to 3.5 min (70 atoms, 30 k-points) on 16 vCPUs, summing to 2.1 h.", "r²SCAN DFPT permittivity and Born charges with their ground state (14 atoms, 5×5×5 k-mesh, 7×7×7 k-mesh for the density and further k-points of its own for the field's response): 9.1 min on 16 vCPUs (Intel Xeon).", "phono3py and FourPhonon, phonon Boltzmann transport with three-phonon scattering and randomly sampled four-phonon processes, after a fit of force constants to given forces (14 atoms, 490 three-phonon q-points): 4.7 min on 16 vCPUs (AMD EPYC).", "Together these used 37 vCPU-hours."]}}